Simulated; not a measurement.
{"formula": "Fr3ScO3", "space_group": "C2/m", "property": "orbital make-up of the electronic states", "method": {"name": "r²SCAN+rVV10, with Löwdin's projections of the states", "program": "our DFT code", "known_error": "In our tests on 61 crystals, our DFT code and VASP agreed within 0.05 eV on a centre and 1 point on a share nine times in ten, but another choice of orbitals often changes a share by 10 to 60% of itself, and typically moves a centre by 0.1 eV, or by 0.3 for an early metal's d and 0.7 for a metal's p."}, "notes": ["Our DFT code projects the states on free atoms' orbitals, made orthogonal by Löwdin's method, and our own script averages over energy, so counts and shares are approximate.", "A shell's centre is the mean energy of the middle 80% of its filled states, over all its element's atoms, and its marks are the means around their 10% and 90% points. Its count includes its share of the bonds, so a formally empty shell has one too.", "What a shell has below the lowest energy that is counted, as in the 2s bands of N, O and F, is left out, so its count can be short.", "Energies are from the valence-band top, and states are counted down to −12 eV. A shell may have gaps between its marks, so its centre is a mean and needn't be a level. Weight in a distant band can pull a mark far out, and the centre too.", "The shares of the highest filled and the lowest empty state are means over any states that are degenerate with them. Those within 0.3 eV can differ, since a flatter band nearby can outweigh that state.", "The d shell of Sc is wide enough to take in part of the neighbours' states, so its weight in the filled states can be too high.", "The values leave out spin–orbit coupling.", "The remaining notes are on the crystal's structure and ground state.", "Nearly all the compounds of Fr from which the hull is built are copies of like elements' compounds, so a missing competing phase is likelier than usual.", "The gap in r²SCAN+rVV10 is typically 20 to 30% too narrow, by our tests."], "caution": "Some of these results are doubtful; see the notes after them.", "structure": {"cell": {"a": 7.865, "b": 12.554, "c": 7.579, "beta": 103.87}, "sites": [["Fr", "4g", 0, 0.209, 0], ["Fr", "4h", 0, 0.263, 0.5], ["Fr", "4i", 0.3628, 0, 0.1583], ["Sc", "4i", 0.1596, 0, 0.6519], ["O", "4i", 0.1034, 0, 0.3748], ["O", "8j", 0.2218, 0.3714, 0.2318]], "relaxed_in": "r²SCAN+rVV10", "starting_structure": "a guess, made by putting other elements into another crystal's structure, with its cell estimated from like compounds, by learned potentials and a fit to DFT's volumes"}, "values": {"filled_shells": {"Sc 3d": {"electrons_per_atom": 1.4, "centre_eV": -1.14, "lower_mark_eV": -2.6, "upper_mark_eV": -0.5}, "O 2p": {"electrons_per_atom": 5.2, "centre_eV": -0.76, "lower_mark_eV": -1.7, "upper_mark_eV": -0.2}}, "shares_within_0.3_eV_of_the_valence_band_top_percent": {"O 2p": 92, "Sc 3d": 1, "the rest": 7}, "shares_within_0.3_eV_of_the_conduction_band_bottom_percent": {"Sc 3d": 5, "O 2p": 2, "the rest": 93}, "shares_of_the_highest_filled_state_percent": {"O 2p": 94, "Sc 3d": 2, "the rest": 4}, "shares_of_the_lowest_empty_state_percent": {"Sc 3d": 4, "O 2p": 1, "the rest": 95}}, "ground_state": {"method": "r²SCAN+rVV10", "program": "our DFT code", "energy_above_hull_meV_per_atom": 6, "magnetic_order": "none"}, "notes_on_the_results": {"notes": ["The rest of the states lies in shells that aren't named, such as most elements' outer s, or in no orbital, as between the atoms. At the conduction-band bottom it is so large that the named shells are a poor description. Most metals' empty p shells aren't projected on, so their neighbours' counts and shares take in part of that weight.", "The remaining notes are on the crystal's structure and ground state.", "The crystal lies 6 meV per atom above another structure of this formula, one built by analogy with a form of Cs₃ScO₃, in space group P2_1/c."]}, "run_times": {"this_property": ["Our DFT code, r²SCAN+rVV10 single point with density of states (14 atoms, 4×4×4 k-mesh, 648-point k-mesh for the density of states): 70 s on 16 vCPUs (Intel Xeon)."]}}